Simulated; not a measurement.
{"subject": "Diffusion of As in place of Si, with one Si vacancy, along the coincidence interface of C54 TiSi2(001) with Si-terminated 3C-SiC(111)", "series": ["Vacancies, alone or with a guest, diffusing along the coincidence interface of C54 TiSi2(001) with Si-terminated 3C-SiC(111), in which the moving element changes", "Diffusion of As in place of Si, with one Si vacancy, along interfaces of TiSi2 (C54), in which the liner or cap changes"], "method": "Plane-wave PAW r²SCAN, at a cutoff of 390 eV, with no spin–orbit coupling, zero-point energy, tunnelling or entropy. The periodic cell has 119 sites and one defect, 8.2 Å from its images. Its size is fixed, as are the atoms at its second interface, 14.9 Å away through the TiSi2 and 10.3 Å on the other side. The perfect crystal's cell has 96 sites, and meshes that are about as dense. A learned potential proposed the defect's forms and the hops between them, some of several atoms at once, from 4.5 Å into the TiSi2, where heights are negative, to 1.0 Å beyond the interface. Any Si site of the SiC in that zone counted as the wire's do. The guest wasn't tried on the other sites of the SiC or inside that, where it may lie lower. An optimiser of ours then relaxed on r²SCAN's forces the forms that might be lowest, and the forms and saddles of the lowest routes, aiming at 0.03 eV/Å, on 6 k-points and with a Gaussian smearing of 0.25 eV. Those runs had no spin. It passed by those of the host's hops that the potential, corrected by the case's DFT results, put about 0.3 eV or more under their route's top. Hops in which atoms pass from site to site in a ring round the cell, or that take an antisite about half its width from the rest of the defect, were left out. Each relaxed hop was traced from end to end, in steps that move no atom by more than about 1 Å, so a short one may have no points but its ends and its top. No frequencies were calculated. Each energy is a single point on 39 k-points, with a search for lower electronic states, extrapolated from a smearing of 0.15 eV. There the program solves a few k-points and interpolates to the rest, and the search's trials take a coarser mesh. The other methods are such single points on r²SCAN's deciding structures, on 39 k-points, scaled to their own volume of TiSi2: PBEsol (390 eV, lengths × 0.996) and RPBE (390 eV, lengths × 1.0114). Lengths, charges and moments are r²SCAN's. A route is a chain of hops that carries As on without end, at least partly along the named direction, and its migration barrier is its highest point over that defect's lowest form. A guest and its vacancy or extra atom travel together, within about half the cell's width, so routes on which they part are left out. Of the host's atoms only Si was sent from site to site, so forms and routes with antisites weren't sought, though any that turned up count. They could raise or lower the barrier. Each migration barrier counts from the lowest state in its own cell, so where the interface binds the mover it can have a higher one than the crystal and still carry more.", "known_errors": "In random cases without a gap, a second search, twice as hard and on another potential, changed the easiest direction's value by 0.03 eV on average (2% of the mean value), and by over 0.1 eV in 4 of 32, and the other direction's by 0.02 eV on average (1% of the mean value), and by over 0.1 eV in 3 of 32. In tests, mostly of metals' grain boundaries, a new search in a cell of about twice the area changed the easiest direction's value by 0.15 eV on average (8% of the mean value), and by over 0.1 eV in 7 of 12, and the other direction's by 0.13 eV on average (6% of the mean value), and by over 0.1 eV in 3 of 11. One ordered boundary or interface at 0 K isn't a real one, which is more disordered and has many routes. ", "lab_check": "This sort missed its lab check, of activation energies along wires' interfaces. Differences between liners or caps were off by 0.39 eV, or 128% of their measured size. Real liners and caps are often amorphous, and ours are crystals.", "clean_interface": {"method": "r²SCAN", "surface_cells_of_wire_and_partner": [3, 7], "angle_between_their_shortest_lattice_vectors_deg": 10.7, "wire_strain_percent": 0, "partner_principal_strains_percent": [1.6, 1.0], "wire_thickness_A": 14.9, "partner_thickness_A": 10.3, "wire_atoms_in_a_full_layer": 9, "wire_atoms_added_at_the_interface": 0, "wires_outer_layers": [{"atoms": 9, "spacing_from_the_partners_first_layer_A": 2.26}], "pairs_across_the_interface": {"Si-C": {"shortest_A": 3.11}, "Si-Si": {"shortest_A": 2.36, "within_2.66_A": {"pairs_per_nm2": 10.2, "mean_A": 2.51}}, "Ti-C": {"shortest_A": 2.49, "within_2.83_A": {"pairs_per_nm2": 3.4, "mean_A": 2.57}}, "Ti-Si": {"shortest_A": 2.61, "within_3.25_A": {"pairs_per_nm2": 15.3, "mean_A": 2.81}}}, "work_of_separation_J_m2": 2.83, "parted_face": "The faces keep the interface's own arrangement or number of atoms, so they aren't both perfect.", "work_of_adhesion_against_a_perfect_face_J_m2": 2.8, "work_of_parting_one_layer_within_the_wire_J_m2": 2.85, "found_by": "learned potentials' searches over translations and the number of the wire's formula units, with the lowest forms relaxed in r²SCAN. The orientation and termination were chosen, and the interface was kept sharp.", "antisites": "The clean interface already has Ti on a site of the crystal's Si (0.8 Å from the plane) and Si on a site of the crystal's Ti (1.4 Å from the plane). Sites here are named by their atoms in the clean cell. So a guest or vacancy in such an atom's place is really on the other sublattice, and its binding includes that antisite's removal, while the other element in its place restores the crystal's order."}, "in_the_perfect_crystal": [{"defect": "As in place of Si, with one Si vacancy", "searched": {"PET-MAD": {"starts": 48, "forms": 20, "paths": 64}, "r²SCAN": {"forms": 6, "paths": 5, "further_tops_looked_at": 2}}, "forms": [{"form": "A", "As": {"neighbours_A": {"Ti": [2.53, 2.56, 2.64, 2.77, 2.8], "Si": [2.6, 2.69, 2.81, 2.91, 3.15, 3.17, 3.22, 3.28]}, "next_atom_beyond_those_A": 4.15, "Voronoi_volume_A3": 15.9, "from_the_nearest_Si_site_A": 0.07, "Bader_charge_e": -0.97}, "emptiest_Si_site_before_it_was_emptied": {"neighbours_A": {"Si": [2.52, 2.52, 2.67, 2.79, 2.79, 3.19, 3.19, 3.19, 3.19], "Ti": [2.55, 2.55, 2.74, 2.74, 2.78]}, "next_atom_beyond_those_A": 4.18, "Voronoi_volume_A3": 13.9}, "nearest_atom_to_that_site_now_A": 2.46, "As_to_that_A": 2.46, "over_the_lowest_form_eV": {"r²SCAN": 0.0}}, {"form": "B", "As": {"neighbours_A": {"Ti": [2.51, 2.55, 2.69, 2.72, 2.84], "Si": [2.53, 2.66, 2.79, 2.93, 3.13]}, "next_atom_beyond_those_A": 3.23, "Voronoi_volume_A3": 15.5, "from_the_nearest_Si_site_A": 0.14, "Bader_charge_e": -1.02}, "emptiest_Si_site_before_it_was_emptied": {"neighbours_A": {"Si": [2.52, 2.52, 2.67, 2.79, 2.79, 3.19, 3.19, 3.19, 3.19], "Ti": [2.55, 2.55, 2.74, 2.74, 2.78]}, "next_atom_beyond_those_A": 4.18, "Voronoi_volume_A3": 13.9}, "nearest_atom_to_that_site_now_A": 2.52, "As_to_that_A": 2.65, "over_the_lowest_form_eV": {"r²SCAN": 0.04}}, {"form": "C", "As": {"neighbours_A": {"Ti": [2.54, 2.54, 2.7, 2.73, 2.78], "Si": [2.59, 2.6, 2.76, 2.88, 2.89, 3.2, 3.22, 3.22, 3.23]}, "next_atom_beyond_those_A": 4.17, "Voronoi_volume_A3": 14.5, "from_the_nearest_Si_site_A": 0.02, "Bader_charge_e": -0.95}, "emptiest_Si_site_before_it_was_emptied": {"neighbours_A": {"Si": [2.52, 2.52, 2.67, 2.79, 2.79, 3.19, 3.19, 3.19, 3.19], "Ti": [2.55, 2.55, 2.74, 2.74, 2.78]}, "next_atom_beyond_those_A": 4.18, "Voronoi_volume_A3": 13.9}, "nearest_atom_to_that_site_now_A": 2.52, "As_to_that_A": 4.74, "over_the_lowest_form_eV": {"r²SCAN": 0.33}}, {"form": "D", "As": {"neighbours_A": {"Ti": [2.53, 2.53, 2.69, 2.7, 2.77], "Si": [2.61, 2.61, 2.73, 2.88, 2.88, 3.22, 3.22, 3.22, 3.22]}, "next_atom_beyond_those_A": 4.18, "Voronoi_volume_A3": 14.4, "from_the_nearest_Si_site_A": 0.01, "Bader_charge_e": -0.96}, "emptiest_Si_site_before_it_was_emptied": {"neighbours_A": {"Si": [2.52, 2.52, 2.67, 2.79, 2.79, 3.19, 3.19, 3.19, 3.19], "Ti": [2.55, 2.55, 2.74, 2.74, 2.78]}, "next_atom_beyond_those_A": 4.18, "Voronoi_volume_A3": 13.9}, "nearest_atom_to_that_site_now_A": 2.51, "As_to_that_A": 5.47, "over_the_lowest_form_eV": {"r²SCAN": 0.33}}], "main_hops": [{"hop": 1, "between_forms": ["B", "B"], "atoms_that_move_A": [["As", 2.52]], "As_at_the_top": {"neighbours_A": {"Si": [2.38, 2.51], "Ti": [2.53, 2.53, 2.56, 2.67]}, "next_atom_beyond_those_A": 3.24, "Voronoi_volume_A3": 17.1, "Bader_charge_e": -1.18}, "top_over_its_two_ends_eV": {"r²SCAN": [0.37, 0.37]}, "top_over_the_lowest_form_eV": {"r²SCAN": 0.41}}, {"hop": 2, "between_forms": ["one that isn't listed", "C"], "atoms_that_move_A": [["Si", 2.59]], "Si_at_the_top": {"neighbours_A": {"Si": [2.3, 2.4], "Ti": [2.5, 2.52, 2.55, 2.71]}, "next_atom_beyond_those_A": 3.16, "Voronoi_volume_A3": 16.7, "Bader_charge_e": -0.75}, "top_over_the_lowest_form_eV": {"r²SCAN": 0.62}}, {"hop": 3, "between_forms": ["D", "C"], "atoms_that_move_A": [["Si", 2.62]], "Si_at_the_top": {"neighbours_A": {"Si": [2.29, 2.4], "Ti": [2.5, 2.52, 2.55, 2.73]}, "next_atom_beyond_those_A": 3.14, "Voronoi_volume_A3": 16.7, "Bader_charge_e": -0.72}, "top_over_its_two_ends_eV": {"r²SCAN": [0.36, 0.37]}, "top_over_the_lowest_form_eV": {"r²SCAN": 0.7}}], "lowest_route_in_any_direction": {"hops_in_a_repeat": 18, "repeat_A": 4.78, "highest_hop": 3, "migration_barrier_eV": {"r²SCAN": 0.7, "PBEsol": 0.78, "RPBE": 0.7}}}], "at_the_interface": [{"defect": "As in place of Si, with one Si vacancy", "searched": {"PET-MAD": {"starts": 164, "forms": 142, "paths": 418}, "r²SCAN": {"forms": 65, "paths": 32, "further_tops_looked_at": 50}}, "forms": [{"form": "A", "As": {"height_A": -1.02, "neighbours_A": {"Si": [2.37, 2.92], "Ti": [2.49, 2.57, 2.62, 2.75]}, "next_atom_beyond_those_A": 3.13, "Voronoi_volume_A3": 17.6, "from_the_nearest_Si_site_A": 0.22, "Bader_charge_e": -1.3}, "emptiest_Si_site_before_it_was_emptied": {"height_A": -1.18, "neighbours_A": {"Ti": [2.53, 2.62, 2.68], "Si": [2.54, 2.56, 2.58, 2.58, 2.91, 3.11, 3.12]}, "next_atom_beyond_those_A": 3.2, "Voronoi_volume_A3": 14.8}, "nearest_atom_to_that_site_now_A": 2.41, "As_to_that_A": 2.51, "over_the_lowest_form_eV": {"r²SCAN": 0.0}}, {"form": "B", "As": {"height_A": -3.38, "neighbours_A": {"Ti": [2.49, 2.5, 2.65, 2.68, 2.72], "Si": [2.53, 2.65, 2.81, 2.95, 3.09]}, "next_atom_beyond_those_A": 3.14, "Voronoi_volume_A3": 14.4, "from_the_nearest_Si_site_A": 0.04, "Bader_charge_e": -0.98}, "emptiest_Si_site_before_it_was_emptied": {"height_A": -3.16, "neighbours_A": {"Si": [2.46, 2.53, 2.59, 2.6, 2.94, 2.95], "Ti": [2.63, 2.66, 2.73, 2.88, 2.89]}, "next_atom_beyond_those_A": 3.22, "Voronoi_volume_A3": 14.2}, "nearest_atom_to_that_site_now_A": 2.24, "As_to_that_A": 4.7, "over_the_lowest_form_eV": {"r²SCAN": 1.32}}, {"form": "C", "As": {"height_A": -3.77, "neighbours_A": {"Si": [2.36, 2.37], "Ti": [2.52, 2.55, 2.56, 2.86, 2.89]}, "next_atom_beyond_those_A": 3.38, "Voronoi_volume_A3": 16.9, "from_the_nearest_Si_site_A": 1.45, "Bader_charge_e": -1.38}, "emptiest_Si_site_before_it_was_emptied": {"height_A": -3.2, "neighbours_A": {"Si": [2.53, 2.59, 2.7, 2.78, 2.89, 3.2, 3.25, 3.26], "Ti": [2.55, 2.58, 2.68, 2.8, 2.81, 2.86]}, "next_atom_beyond_those_A": 4.17, "Voronoi_volume_A3": 14.2}, "nearest_atom_to_that_site_now_A": 1.61, "As_to_that_A": 1.61, "over_the_lowest_form_eV": {"r²SCAN": 1.89}}], "main_hops": [{"hop": 1, "between_forms": ["one that isn't listed", "one that isn't listed"], "atoms_that_move_A": [["As", 1.54]], "As_at_the_top": {"height_A": -1.38, "neighbours_A": {"Si": [2.46, 2.57, 2.69, 2.89, 3.04, 3.09, 3.12], "Ti": [2.59, 2.66, 3.13]}, "next_atom_beyond_those_A": 3.25, "Voronoi_volume_A3": 17.0, "Bader_charge_e": -0.77}, "top_over_the_lowest_form_eV": {"r²SCAN": 1.92}}, {"hop": 2, "between_forms": ["one that isn't listed", "C"], "atoms_that_move_A": [["As", 1.45]], "As_at_the_top": {"height_A": -3.61, "neighbours_A": {"Si": [2.39, 2.57], "Ti": [2.51, 2.59, 2.6, 2.61]}, "next_atom_beyond_those_A": 3.04, "Voronoi_volume_A3": 16.6, "Bader_charge_e": -1.09}, "top_over_the_lowest_form_eV": {"r²SCAN": 2.01}}, {"hop": 3, "between_forms": ["one that isn't listed", "one that isn't listed"], "atoms_that_move_A": [["As", 2.48]], "As_at_the_top": {"height_A": -3.2, "neighbours_A": {"Ti": [2.43, 2.57, 2.59], "Si": [2.45, 2.63, 2.81, 3.0]}, "next_atom_beyond_those_A": 3.09, "Voronoi_volume_A3": 16.7, "Bader_charge_e": -0.88}, "top_over_the_lowest_form_eV": {"r²SCAN": 2.02}}, {"hop": 4, "between_forms": ["C", "B"], "atoms_that_move_A": [["Si", 2.08], ["As", 1.43]], "As_at_the_top": {"height_A": -3.61, "neighbours_A": {"Si": [2.39, 2.61], "Ti": [2.48, 2.56, 2.57, 2.62]}, "next_atom_beyond_those_A": 3.13, "Voronoi_volume_A3": 16.5, "Bader_charge_e": -1.05}, "top_over_its_two_ends_eV": {"r²SCAN": [0.14, 0.72]}, "top_over_the_lowest_form_eV": {"r²SCAN": 2.04}}], "lowest_route_along_[110]": {"hops_in_a_repeat": 29, "repeat_A": {"[110]": 7.16, "the normal to [110]": 4.13}, "highest_hop": 4, "migration_barrier_eV": {"r²SCAN": 2.04, "PBEsol": 1.8, "RPBE": 1.84}}, "lowest_route_along_the_normal_to_[110]": {"hops_in_a_repeat": 29, "repeat_A": {"[110]": 7.16, "the normal to [110]": 4.13}, "highest_hop": 4, "migration_barrier_eV": {"r²SCAN": 2.04, "PBEsol": 1.8, "RPBE": 1.84}}}], "result": {"in the perfect crystal": {"migration_barrier_eV": {"r²SCAN": 0.7, "PBEsol": 0.78, "RPBE": 0.7}}, "along [110]": {"migration_barrier_eV": {"r²SCAN": 2.04, "PBEsol": 1.8, "RPBE": 1.84}}, "along the normal to [110]": {"migration_barrier_eV": {"r²SCAN": 2.04, "PBEsol": 1.8, "RPBE": 1.84}}, "segregation_energy_eV_negative_if_bound": {"r²SCAN": -2.2, "PBEsol": -1.89, "RPBE": -1.93}, "easiest_top_over_the_lowest_state_in_the_perfect_crystal_eV": {"r²SCAN": -0.16, "PBEsol": -0.09, "RPBE": -0.08}, "easiest_direction_less_the_perfect_crystal_eV": {"r²SCAN": 1.34, "PBEsol": 1.02, "RPBE": 1.14}, "agreement": "The methods agree on the sign. In r²SCAN, PBEsol and RPBE the migration barrier is higher along the interface. They span 0.32 eV, or 24% of the largest.", "with_the_segregation_energy_counted": {"about": "That difference plus the segregation energy is the change in the activation energy of the flux that this defect carries, while it's dilute and in equilibrium with the perfect crystal. A strongly bound one soon fills its sites, and then gains less. Another defect may carry more.", "easiest_direction_less_the_perfect_crystal_eV": {"r²SCAN": -0.86, "PBEsol": -0.87, "RPBE": -0.78}, "agreement": "The methods agree on the sign. In r²SCAN, PBEsol and RPBE that flux has a lower activation energy along the interface. They span 0.09 eV, or 10% of the largest."}, "log10_rates": {"about": "The common logarithm of (kT/h) exp(−E/kT), per second, with that migration barrier as E. The prefactor is assumed, and entropies and correlation are left out, so it may be off by a few powers of ten. It's for a defect that is already there.", "at_100_C": {"easiest direction": {"r²SCAN": -14.7, "PBEsol": -11.4, "RPBE": -12.0, "spread": 3.3}, "perfect crystal": {"r²SCAN": 3.4, "PBEsol": 2.4, "RPBE": 3.4, "spread": 1.0}}, "at_400_C": {"easiest direction": {"r²SCAN": -2.1, "PBEsol": -0.3, "RPBE": -0.6, "spread": 1.8}, "perfect crystal": {"r²SCAN": 7.9, "PBEsol": 7.3, "RPBE": 7.9, "spread": 0.6}}}}, "structures": {"of": "As in place of Si, with one Si vacancy, at the interface, relaxed in r²SCAN", "cell_A": [[7.1153, 4.1324, 0.0], [-7.1577, 4.1324, 0.0], [-0.29, -1.2874, 25.1803]], "interface_at_z_A": 12.59, "symbols": "Ti Ti Ti C C C C C C C Si Si Si Si Si Si Si Si Si Si Si Si Si Ti Ti Ti Ti Ti Ti Ti Ti Ti Ti Ti Ti Ti Ti Ti Ti Ti C C C C C C C C C C C C C C C C C C C C C Ti Si Si Si Si Si Si Si Si Si Si Si Si Si Si Si Si Si Si Si Si Si Si Si Si Si Si Si Si Si Si Si Si Si Si Si Si Si Si Si Si Si Si Si Si Si Si Si Si Si Si Si Si Si Si Si As", "lowest_form_A": [[0.91, 5.34, 23.76], [-1.34, 1.06, 23.67], [3.35, 1.14, 23.97], [0.28, 1.77, 21.86], [3.36, 1.15, 21.79], [2.33, 4.12, 21.94], [-0.73, 4.65, 21.86], [5.43, 3.49, 21.93], [-2.76, 2.28, 21.94], [-5.85, 2.92, 21.94], [0.93, 2.02, 23.76], [2.78, 3.62, 23.83], [5.71, 2.69, 23.83], [1.05, -0.41, 23.82], [-3.17, 2.8, 23.84], [-1.38, 4.42, 23.72], [-0.02, -0.04, 21.26], [-4.13, 3.52, 21.3], [2.01, 2.32, 21.26], [-1.06, 2.91, 21.24], [-2.12, 5.86, 21.26], [4.02, 4.67, 21.3], [0.96, 5.28, 21.22], [0.1, 4.53, 0.62], [4.78, 4.54, 0.73], [-4.58, 4.5, 0.74], [2.5, 4.57, 2.91], [0.16, 0.4, 2.9], [-2.24, 4.5, 2.9], [1.35, 2.5, 5.01], [-1.04, 6.63, 5.01], [-3.39, 2.51, 5.03], [3.76, 2.51, 7.17], [1.37, 6.63, 7.18], [-0.98, 2.51, 7.09], [-4.53, 4.61, 9.38], [0.24, 4.62, 9.27], [5.0, 4.62, 9.26], [2.73, 4.66, 11.42], [5.48, 3.35, 11.81], [-3.85, 5.22, 14.42], [-0.77, 4.61, 14.4], [5.37, 3.44, 14.29], [2.3, 4.06, 14.31], [-5.86, 2.88, 14.42], [0.28, 1.71, 14.29], [-2.8, 2.28, 14.43], [-2.47, 4.07, 16.9], [0.61, 3.47, 16.86], [-0.44, 6.42, 16.86], [3.68, 2.9, 16.85], [-4.49, 1.7, 16.88], [1.63, 0.53, 16.89], [-1.41, 1.1, 16.85], [-1.1, 2.89, 19.36], [1.98, 2.33, 19.37], [0.94, 5.26, 19.36], [-2.11, 5.86, 19.37], [4.02, 4.66, 19.4], [-4.15, 3.47, 19.39], [-0.04, -0.05, 19.37], [-2.08, 4.58, 11.33], [2.42, 3.1, 0.89], [2.51, 6.0, 0.75], [0.04, 7.27, 0.8], [0.15, 1.79, 0.77], [-2.29, 3.04, 0.74], [-2.24, 5.95, 0.88], [2.55, 1.76, 2.91], [4.88, 3.17, 2.91], [0.17, 5.91, 2.86], [-4.67, 3.15, 2.92], [-2.18, 1.78, 2.9], [0.1, 3.16, 2.85], [-3.44, 5.24, 5.04], [3.74, 3.88, 5.03], [1.31, 5.24, 5.04], [-5.75, 3.89, 5.03], [-1.04, 1.1, 5.0], [-0.98, 3.92, 5.01], [-3.35, 3.91, 7.17], [-1.07, 5.25, 7.17], [1.42, 3.91, 7.13], [3.75, 5.24, 7.13], [6.18, 3.92, 7.12], [1.36, 1.1, 7.18], [-2.06, 3.18, 9.28], [-2.16, 6.06, 9.32], [2.52, 3.22, 9.35], [2.72, 5.99, 9.25], [0.06, 7.33, 9.25], [0.3, 2.02, 9.19], [-4.19, 3.12, 11.47], [-2.06, 1.92, 11.44], [3.09, 2.11, 11.43], [-4.17, 3.45, 13.78], [-1.15, 2.85, 13.69], [-2.17, 5.74, 13.75], [2.01, 2.27, 13.67], [0.9, 5.26, 13.83], [-0.01, -0.07, 13.72], [4.02, 4.68, 13.73], [-2.79, 2.29, 16.28], [0.28, 1.71, 16.22], [-0.77, 4.64, 16.27], [-3.83, 5.24, 16.28], [2.31, 4.07, 16.24], [-5.85, 2.89, 16.28], [5.37, 3.47, 16.21], [-1.41, 1.12, 18.74], [1.65, 0.54, 18.77], [0.61, 3.48, 18.75], [-2.46, 4.08, 18.77], [3.68, 2.9, 18.75], [-4.46, 1.71, 18.76], [-0.43, 6.44, 18.75], [0.51, 0.55, 11.02], [0.28, 5.57, 11.57]], "top_of_the_easiest_route_A": [[0.91, 5.34, 23.76], [-1.34, 1.06, 23.67], [3.35, 1.14, 23.97], [0.28, 1.77, 21.86], [3.36, 1.15, 21.79], [2.33, 4.12, 21.94], [-0.73, 4.65, 21.86], [5.43, 3.49, 21.93], [-2.76, 2.28, 21.94], [-5.85, 2.92, 21.94], [0.93, 2.02, 23.76], [2.78, 3.62, 23.83], [5.71, 2.69, 23.83], [1.05, -0.41, 23.82], [-3.17, 2.8, 23.84], [-1.38, 4.42, 23.72], [-0.02, -0.04, 21.26], [-4.13, 3.52, 21.3], [2.01, 2.32, 21.26], [-1.06, 2.91, 21.24], [-2.12, 5.86, 21.26], [4.02, 4.67, 21.3], [0.96, 5.28, 21.22], [0.04, 4.47, 0.62], [4.73, 4.49, 0.74], [-4.62, 4.45, 0.74], [2.41, 4.5, 2.92], [0.06, 0.33, 2.93], [-2.33, 4.43, 2.91], [1.22, 2.38, 5.02], [-1.17, 6.51, 5.02], [-3.52, 2.38, 5.04], [3.6, 2.38, 7.17], [1.14, 6.5, 7.29], [-1.19, 2.35, 7.14], [-4.82, 4.44, 9.4], [0.12, 4.4, 9.31], [4.66, 4.33, 9.28], [2.33, 4.36, 11.66], [5.46, 3.29, 11.85], [-3.8, 5.28, 14.38], [-0.69, 4.69, 14.46], [5.43, 3.48, 14.26], [2.37, 4.14, 14.25], [-5.8, 2.94, 14.42], [0.35, 1.76, 14.33], [-2.71, 2.36, 14.38], [-2.43, 4.11, 16.89], [0.66, 3.51, 16.86], [-0.39, 6.47, 16.88], [3.71, 2.93, 16.83], [-4.44, 1.73, 16.86], [1.68, 0.56, 16.89], [-1.37, 1.14, 16.84], [-1.07, 2.91, 19.35], [2.0, 2.34, 19.37], [0.97, 5.28, 19.36], [-2.09, 5.88, 19.37], [4.04, 4.68, 19.39], [-4.13, 3.48, 19.39], [-0.02, -0.03, 19.38], [-2.23, 4.29, 11.38], [2.38, 3.06, 0.89], [2.46, 5.94, 0.76], [-0.01, 7.22, 0.8], [0.11, 1.73, 0.78], [-2.34, 2.98, 0.74], [-2.28, 5.9, 0.89], [2.43, 1.7, 2.91], [4.78, 3.11, 2.92], [0.08, 5.85, 2.87], [-4.77, 3.08, 2.92], [-2.26, 1.72, 2.92], [-0.0, 3.08, 2.86], [-3.56, 5.17, 5.01], [3.61, 3.78, 5.05], [1.16, 5.14, 5.06], [-5.89, 3.76, 5.07], [-1.18, 0.97, 5.04], [-1.12, 3.79, 5.05], [-3.77, 3.84, 7.06], [-1.16, 5.14, 7.14], [1.22, 3.77, 7.13], [3.54, 5.12, 7.18], [5.97, 3.75, 7.19], [1.12, 0.97, 7.17], [2.3, 3.02, 9.3], [2.42, 5.76, 9.38], [-0.31, 7.09, 9.48], [0.06, 1.72, 9.23], [-4.43, 2.96, 11.5], [-2.46, 1.58, 11.36], [3.31, 2.07, 11.19], [0.07, 5.6, 11.53], [-4.11, 3.5, 13.77], [-1.01, 2.97, 13.74], [-2.08, 5.75, 13.75], [2.05, 2.35, 13.62], [0.94, 5.34, 13.79], [0.06, -0.02, 13.73], [4.11, 4.77, 13.69], [-2.73, 2.34, 16.26], [0.33, 1.74, 16.23], [-0.72, 4.69, 16.3], [-3.79, 5.29, 16.25], [2.35, 4.11, 16.2], [-5.81, 2.93, 16.29], [5.42, 3.5, 16.2], [-1.39, 1.14, 18.74], [1.68, 0.56, 18.77], [0.64, 3.5, 18.74], [-2.44, 4.1, 18.77], [3.7, 2.92, 18.74], [-4.44, 1.73, 18.76], [-0.4, 6.47, 18.76], [0.03, 3.0, 11.45], [0.54, 0.41, 11.25], [-2.34, 3.72, 8.98]]}, "run_times": ["search for forms and paths on the learned potential PET-MAD (118 atoms): 885 s on 16 vCPUs (Intel Xeon).", "r²SCAN relaxations of forms, paths and saddles in the DFT code, 26 runs (118 atoms): 9 to 159 s each on one H100.", "force constants on the learned potential PET-MAD, from which DFT's optimiser starts, 19 runs (118 atoms): 30 to 234 s each on 8 vCPUs (AMD EPYC, Intel Xeon).", "search for forms and paths on the learned potential PET-MAD, 18 runs (95 to 118 atoms): 3 to 391 s each on 8 vCPUs (AMD EPYC, Intel Xeon).", "r²SCAN single point, with a search for lower electronic states, in the DFT code, 16 runs (95 to 119 atoms): 285 to 710 s each on 8 vCPUs (AMD EPYC, AMD EPYC 9755, Intel Xeon Platinum 8488C).", "PBEsol stresses of the perfect crystal, for its lattice, in the DFT code (6 atoms): 76 s on 16 vCPUs (AMD EPYC).", "PBEsol single point, with a search for lower electronic states, in the DFT code, 8 runs (95 to 119 atoms): 203 to 295 s each on 8 vCPUs (AMD EPYC, AMD EPYC 9755).", "RPBE stresses of the perfect crystal, for its lattice, in the DFT code (6 atoms): 59 s on 16 vCPUs (AMD EPYC).", "RPBE single point, with a search for lower electronic states, in the DFT code, 8 runs (95 to 119 atoms): 174 to 359 s each on 8 vCPUs (AMD EPYC, AMD EPYC 9755).", "r²SCAN relaxations of forms, paths and saddles in the DFT code, 9 runs (95 atoms): 106 to 539 s each on 8 vCPUs (AMD EPYC, AMD EPYC 9755)."]}